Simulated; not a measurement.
{"material": "F-43m ZnTe(110) on P3₂21 SiO₂(01-11)", "family": "junctions of semiconductors and insulators", "design": {"substrate": "SiO2", "film": "ZnTe", "fit": 1}, "method": "One abrupt interface between two stoichiometric slabs in vacuum, at 0 K, with the film strained to the substrate. Indices are on the axes of each space group's standard setting. Each crystal was relaxed beforehand in r²SCAN+rVV10 in VASP. The learned potential PET-MAD ranked its faces and endings, and with D3 chose the arrangement, and but for magnetic metals and some other magnets set the film's thinning and inner displacements and each slab's far face, which DFT holds as they are. r²SCAN+rVV10 in our DFT code (PAW, 480 eV, dipole correction) relaxed up to 6 Å on each side of the interface, and the same atoms of each slab alone, for up to three pairs of endings. The values are those of the pair with the highest work of separation less the cost of its two cuts, which is the potential's less what the bare slabs gain in DFT. That pair's bare substrate is then looked up in a table, made once beforehand, of the slabs that this library's calculations relaxed for the same cut of that face. The lowest in the same cell and on the same k-mesh is taken, unless one on another mesh, or in a smaller cell that tiles this one, is clearly lower. Any with more paired anions is passed over. The table's slab is run as it stands, in this cell and on this k-mesh, and here it's 0.37 J/m² lower than the search's own. So the work of separation, the substrate's bare levels and the dipole are that slab's. The bare film is the search's own, and may not be its lowest. The film is then joined to that slab again, as it is wherever under 0.5 J/m² of work is left. On that build the new cell ends 0.09 J/m² below the first, so it's reported, and its positions from the learned potential are that placing's. The single points of both bare slabs are then that build's too, as are the bulk runs that line the slabs up. HSE06's edges are from an earlier build, and keep the places that they have there against the middle of r²SCAN+rVV10's gap. Band edges are those of the unstrained bulk crystals in HSE06, plus any spin–orbit shift, lined up by the atoms' potentials in each slab's middle, and followed to the interface along any field there. The spin–orbit shifts of ZnTe are from r²SCAN in VASP.", "check_against_measurements": {"summary": "The valence offsets were compared with published measurements on 103 pairs, whatever face was measured, and the conduction offsets on 40, many of them derived from measured gaps. They were 0.91 and 0.93 eV off (root mean square). Half of the valence offsets were within 0.38 eV, but 19 missed by over 1 eV, and the worst by 3.9 eV. Sorted afterwards, those with a face that is said to be made neutral by a partly filled plane, or with a warning of a field, did no better than predicting no change, and those with a gap of over 6 eV were about 1.2 eV off. The work and the dipole are unchecked. About a fifth of the library was added after this comparison: most of its magnets, ordered alloys and semimetals, every crystal of over 24 atoms, and those with Pr, Nd or a noble gas.", "properties": {"valence offset": {"bar": "missed, with a mean error in a change of 0.92 eV, against a bar of 0.35 and 1.76 for predicting no change", "least_change_taken_as_resolved": "0.95 eV"}, "conduction offset": {"bar": "missed, with a mean error in a change of 0.70 eV, against a bar of 0.35 and 1.42 for predicting no change", "least_change_taken_as_resolved": "0.95 eV"}}}, "known_limit": "Our DFT code often warns that a k-mesh, which is shifted off Γ, lacks the crystal's symmetry. For 107 bulk crystals with that warning, the HSE06 gaps were within 0.1 eV of VASP's. Its effect on the slabs is untested.", "warnings": ["Nothing tests how far the two crystals would react in time, or whether this interface could be grown. Other faces, endings or oxygen contents can give very different values."], "caution": "Some of these results are doubtful; see the notes after them.", "substrate": {"formula": "SiO2", "space_group": "P3_221", "lattice_lengths_A": [4.874, 4.874, 5.383], "face": "(01-11)", "cells_in_the_ending": 1, "outer_planes_before_relaxing": "O, SiO at 0.9 Å, SiO₂ at 1.3 Å, SiO at 1.7 Å", "on_the_relaxed_bare_face": "each element's outermost atom lies at a depth of 0.0 Å for O and 0.9 Å for Si", "hse06_gap_eV": 7.86, "r2scan_rvv10_gap_without_spin_orbit_coupling_eV": 6.59, "spin_orbit_coupling_included": false, "bare_ionisation_energy_eV": 9.18, "bare_electron_affinity_eV": 1.32}, "film": {"formula": "ZnTe", "space_group": "F-43m", "lattice_lengths_A": [6.085, 6.085, 6.085], "face": "(110)", "cells_in_the_ending": 1, "outer_planes_before_relaxing": "ZnTe, ZnTe at 2.2 Å", "on_the_relaxed_bare_face": "each element's outermost atom lies at a depth of 0.0 Å for Te and 0.8 Å for Zn", "note": "The lattice lengths are the unstrained crystal's, and the bare levels the strained film's.", "hse06_gap_eV": 2.03, "r2scan_rvv10_gap_without_spin_orbit_coupling_eV": 1.84, "spin_orbit_coupling_included": true, "bare_ionisation_energy_eV": 5.33, "bare_electron_affinity_eV": 3.29}, "fit": "4 cells of ZnTe(110) on 3 of SiO₂(01-11), in 100.0 Å² and 234 atoms; the film is strained by −1.9% and −2.6% in the plane and +1.7% along its normal", "values": {"valence_offset_eV": 3.9, "conduction_offset_eV": -1.93, "work_of_separation_J_per_m2": 0.15, "shortest_distance_across_A": 3.39, "interface_dipole_eV": 0.04, "alignment": "straddling (type I), with the lower conduction edge in ZnTe and the higher valence edge in ZnTe"}, "standard_errors": {"valence_offset_eV": 0.41, "conduction_offset_eV": 0.41, "work_of_separation_J_per_m2": 0.05, "shortest_distance_across_A": 0.77, "interface_dipole_eV": 0.41}, "definitions": {"valence_offset_eV": "The film's valence edge less the substrate's.", "conduction_offset_eV": "The film's conduction edge less the substrate's.", "work_of_separation_J_per_m2": "The energy to part the interface into two relaxed slabs, with the film still strained.", "shortest_distance_across_A": "The shortest distance between an atom of the substrate and one of the film.", "interface_dipole_eV": "How far joining raises the film's levels against the substrate's, from where a common vacuum level puts them.", "standard_errors": "Rough allowances for tied endings or joined cells, a field in a slab, charge in r²SCAN's bands or a semimetal's gap on the k-mesh. They aren't statistical, and leave out the method's own error."}, "search": ["the learned potential PET-MAD, with D3's dispersion, relaxed 32 placings, and has a work of separation of 0.52 J/m² for the first joined cell, against its own bare slabs", "SiO₂ ends, before relaxing and in one cell of its face, in O, SiO at 0.9 Å, SiO₂ at 1.3 Å, SiO at 1.7 Å", "ZnTe ends, before relaxing and in one cell of its face, in ZnTe, ZnTe at 2.2 Å"], "other_endings": [], "bonding": "shortest distance across 3.39 Å (Te–O, the film's atom first); contacts within 1.17 times their covalent radii and 0.7 Å of both atoms' shortest: none", "structure": {"cell_A": [[-2.437, 6.84, 0.0], [-12.185, -6.84, 0.0], [0.0, 0.0, 53.76]], "symbols": "O Si O O Si O O Si O O Si O O Si O O Si O O Si O O Si O O Si O O Si O O Si O O Si O O Si O O Si O O Si O O Si O O Si O O Si O O Si O O Si O O Si O O Si O O Si O O Si O O Si O O Si O O Si O O Si O O Si O O Si O O Si O O Si O O Si O O Si O O Si O O Si O O Si O O Si O O Si O O Si O O Si O O Si O O Si O O Si O O Si O O Si O O Si O O Si O O Si O O Si O O Si O O Si O O Si O O Si O Zn Te Zn Te Zn Te Zn Te Zn Te Zn Te Zn Te Zn Te Zn Te Zn Te Zn Te Zn Te Zn Te Zn Te Zn Te Zn Te Zn Te Zn Te Zn Te Zn Te Zn Te Zn Te Zn Te Zn Te Zn Te Zn Te Zn Te Zn Te Zn Te Zn Te Zn Te Zn Te Zn Te Zn Te Zn Te Zn Te", "substrate_atoms": 162, "positions_from_the_learned_potential_A": [[-3.77, -1.36, 7.19], [-5.94, 0.56, 9.16], [-7.94, 3.47, 7.99], [-4.99, 1.62, 8.45], [-4.58, -2.02, 8.3], [-7.45, 0.99, 9.0], [-3.23, 5.86, 9.09], [-8.44, 2.27, 8.87], [-6.17, 4.31, 9.66], [-8.65, 2.71, 10.43], [-6.15, 4.7, 11.19], [-5.6, 0.84, 11.1], [-2.73, -0.87, 11.48], [-4.7, 2.24, 11.63], [-5.13, -1.7, 11.83], [-5.73, 3.39, 12.05], [-1.28, -0.51, 12.05], [-8.64, 1.92, 12.88], [-1.33, -0.19, 13.62], [-8.62, 2.18, 14.48], [-3.2, -1.73, 14.62], [-7.66, 3.44, 14.8], [-2.26, -0.44, 14.91], [-5.22, 2.52, 15.03], [-8.07, 0.85, 15.2], [-6.18, 3.78, 15.35], [-1.33, -0.68, 16.2], [-6.2, 4.04, 16.94], [-1.31, -0.42, 17.8], [-8.07, 2.51, 17.95], [-5.22, 0.84, 18.12], [-7.14, 3.8, 18.23], [-2.78, -0.09, 18.35], [-3.2, 5.08, 18.52], [-8.62, 1.18, 18.67], [-6.2, 3.55, 19.52], [-8.64, 1.44, 20.26], [-6.18, 3.9, 21.11], [-0.66, -0.03, 21.63], [-5.22, 5.19, 21.37], [-4.61, 1.3, 21.62], [-5.27, -2.63, 21.55], [-5.59, 2.57, 21.81], [-3.77, 5.42, 22.07], [-8.42, 1.26, 22.86], [-4.0, 5.44, 23.7], [-8.59, 1.32, 24.47], [-6.3, 4.22, 23.76], [-7.64, 2.43, 25.19], [-2.89, -1.59, 24.61], [-5.25, 1.75, 24.76], [-3.45, -0.15, 25.06], [-6.18, 3.06, 24.94], [-5.36, 4.17, 25.88], [-13.51, -1.36, 7.19], [-1.07, 0.56, 9.16], [-3.07, 3.47, 7.99], [-12.3, -5.22, 8.45], [-2.14, 4.82, 8.3], [-2.57, 0.99, 9.0], [-10.54, -0.98, 9.09], [-3.56, 2.27, 8.87], [-13.48, -2.53, 9.66], [-3.77, 2.71, 10.43], [-13.46, -2.14, 11.19], [-0.72, 0.84, 11.1], [-12.47, -0.87, 11.48], [-12.01, -4.6, 11.63], [-2.69, 5.14, 11.83], [-13.04, -3.45, 12.05], [-11.03, -0.51, 12.05], [-3.77, 1.92, 12.88], [-11.08, -0.19, 13.62], [-3.74, 2.18, 14.48], [-12.95, -1.73, 14.62], [-2.78, 3.44, 14.8], [-12.01, -0.44, 14.91], [-12.53, -4.32, 15.03], [-3.2, 0.85, 15.2], [-13.49, -3.06, 15.35], [-11.08, -0.68, 16.2], [-13.51, -2.8, 16.94], [-11.05, -0.42, 17.8], [-3.2, 2.51, 17.95], [-0.35, 0.84, 18.12], [-2.26, 3.8, 18.23], [-12.53, -0.09, 18.35], [-10.51, -1.76, 18.52], [-3.74, 1.18, 18.67], [-1.33, 3.55, 19.52], [-3.77, 1.44, 20.26], [-13.49, -2.94, 21.11], [-10.42, -0.02, 21.62], [-12.53, -1.65, 21.37], [-11.92, -5.54, 21.63], [-2.83, 4.21, 21.56], [-12.9, -4.27, 21.81], [-11.08, -1.42, 22.06], [-3.54, 1.27, 22.86], [-11.31, -1.39, 23.7], [-3.72, 1.33, 24.47], [-13.61, -2.63, 23.76], [-2.76, 2.43, 25.19], [-12.63, -1.59, 24.61], [-12.56, -5.09, 24.76], [-13.2, -0.16, 25.06], [-1.3, 3.06, 24.94], [-12.66, -2.67, 25.88], [-8.64, -1.36, 7.19], [-10.82, 0.56, 9.16], [-10.38, -3.37, 7.99], [-9.86, 1.62, 8.45], [-9.45, -2.02, 8.3], [-12.32, 0.99, 9.0], [-5.67, -0.98, 9.09], [-10.88, -4.57, 8.87], [-8.6, -2.53, 9.66], [-11.08, -4.13, 10.43], [-8.59, -2.14, 11.19], [-10.47, 0.84, 11.1], [-7.6, -0.87, 11.48], [-9.58, 2.24, 11.63], [-10.01, -1.7, 11.83], [-8.17, -3.45, 12.05], [-6.15, -0.51, 12.05], [-11.08, -4.92, 12.88], [-6.2, -0.19, 13.62], [-11.05, -4.66, 14.48], [-8.07, -1.73, 14.62], [-10.09, -3.4, 14.8], [-7.14, -0.44, 14.91], [-10.09, 2.52, 15.03], [-12.95, 0.85, 15.2], [-8.62, -3.06, 15.35], [-6.2, -0.68, 16.2], [-8.64, -2.8, 16.94], [-6.18, -0.42, 17.8], [-10.51, -4.33, 17.95], [-10.09, 0.84, 18.12], [-9.57, -3.04, 18.23], [-7.66, -0.09, 18.35], [-5.64, -1.76, 18.52], [-11.05, -5.66, 18.67], [-8.64, -3.29, 19.52], [-11.08, -5.4, 20.26], [-8.61, -2.94, 21.11], [-5.54, -0.02, 21.63], [-7.66, -1.65, 21.37], [-9.49, 1.3, 21.62], [-10.14, -2.63, 21.55], [-8.02, -4.27, 21.81], [-6.21, -1.42, 22.07], [-10.86, -5.57, 22.86], [-6.43, -1.4, 23.7], [-11.03, -5.51, 24.47], [-8.73, -2.63, 23.76], [-10.08, -4.41, 25.2], [-7.76, -1.6, 24.61], [-10.12, 1.75, 24.76], [-8.32, -0.16, 25.07], [-8.61, -3.79, 24.94], [-7.79, -2.68, 25.88], [-8.89, -3.46, 45.81], [-6.24, 2.39, 46.57], [-7.26, 3.09, 44.26], [-9.74, 2.28, 44.12], [-6.07, -0.31, 41.94], [-6.11, 2.3, 42.0], [-7.28, 3.11, 39.79], [-9.75, 2.28, 39.79], [-8.5, -3.73, 37.6], [-6.09, 2.28, 37.6], [-7.28, 3.11, 35.42], [-9.75, 2.28, 35.41], [-8.51, -3.72, 33.26], [-6.11, 2.3, 33.2], [-7.26, 3.1, 30.94], [-9.74, 2.28, 31.09], [-8.89, -3.45, 29.4], [-6.24, 2.4, 28.63], [-6.45, -0.04, 45.81], [-3.81, 5.81, 46.57], [-2.38, -0.33, 44.26], [-4.87, -1.14, 44.12], [-3.64, 3.11, 41.94], [-3.67, 5.72, 42.0], [-2.41, -0.31, 39.79], [-4.87, -1.14, 39.79], [-6.06, -0.31, 37.6], [-3.65, 5.7, 37.6], [-2.41, -0.31, 35.42], [-4.87, -1.14, 35.41], [-6.07, -0.3, 33.26], [-3.67, 5.72, 33.2], [-2.38, -0.32, 30.94], [-4.87, -1.13, 31.09], [-6.45, -0.03, 29.4], [-3.8, 5.82, 28.63], [-4.02, 3.38, 45.81], [-11.12, -4.45, 46.57], [-12.13, -3.75, 44.26], [-2.43, 2.28, 44.12], [-13.38, -0.31, 41.94], [-10.98, -4.55, 42.0], [-12.15, -3.73, 39.79], [-2.44, 2.28, 39.79], [-3.62, 3.11, 37.6], [-10.97, -4.56, 37.6], [-12.15, -3.73, 35.42], [-2.44, 2.28, 35.41], [-3.64, 3.12, 33.26], [-10.99, -4.54, 33.2], [-12.13, -3.74, 30.94], [-2.43, 2.29, 31.09], [-4.02, 3.39, 29.39], [-11.11, -4.44, 28.63], [-13.77, -0.04, 45.81], [-8.68, -1.03, 46.57], [-9.7, -0.33, 44.26], [-12.18, -1.14, 44.12], [-8.51, -3.73, 41.94], [-8.55, -1.13, 42.0], [-9.72, -0.31, 39.79], [-12.18, -1.14, 39.79], [-13.37, -0.31, 37.6], [-8.53, -1.14, 37.6], [-9.72, -0.31, 35.42], [-12.18, -1.14, 35.41], [-13.38, -0.3, 33.26], [-8.55, -1.12, 33.2], [-9.69, -0.32, 30.94], [-12.18, -1.14, 31.09], [-13.76, -0.03, 29.39], [-8.68, -1.02, 28.63]], "relaxed_positions_A": [[-3.77, -1.36, 7.19], [-5.94, 0.56, 9.16], [-7.94, 3.47, 7.99], [-4.99, 1.62, 8.45], [-4.58, -2.02, 8.3], [-7.45, 0.99, 9.0], [-3.23, 5.86, 9.09], [-8.44, 2.27, 8.87], [-6.17, 4.31, 9.66], [-8.65, 2.71, 10.43], [-6.15, 4.7, 11.19], [-5.6, 0.84, 11.1], [-2.73, -0.87, 11.48], [-4.7, 2.24, 11.63], [-5.13, -1.7, 11.83], [-5.73, 3.39, 12.05], [-1.28, -0.51, 12.05], [-8.64, 1.92, 12.88], [-1.33, -0.19, 13.62], [-8.62, 2.18, 14.48], [-3.2, -1.73, 14.62], [-7.66, 3.44, 14.8], [-2.26, -0.44, 14.91], [-5.22, 2.52, 15.03], [-8.07, 0.85, 15.2], [-6.18, 3.78, 15.35], [-1.33, -0.68, 16.2], [-6.2, 4.04, 16.94], [-1.31, -0.42, 17.8], [-8.07, 2.51, 17.95], [-5.22, 0.84, 18.12], [-7.14, 3.8, 18.23], [-2.78, -0.09, 18.35], [-3.2, 5.08, 18.52], [-8.62, 1.18, 18.67], [-6.2, 3.55, 19.52], [-8.64, 1.44, 20.26], [-6.18, 3.9, 21.11], [-0.67, -0.02, 21.61], [-5.22, 5.19, 21.37], [-4.61, 1.3, 21.63], [-5.27, -2.63, 21.55], [-5.59, 2.57, 21.81], [-3.77, 5.42, 22.06], [-8.42, 1.25, 22.85], [-3.99, 5.46, 23.7], [-8.59, 1.32, 24.46], [-6.3, 4.22, 23.77], [-7.65, 2.44, 25.17], [-2.88, -1.59, 24.61], [-5.25, 1.75, 24.77], [-3.45, -0.15, 25.07], [-6.18, 3.06, 24.95], [-5.34, 4.17, 25.88], [-13.51, -1.36, 7.19], [-1.07, 0.56, 9.16], [-3.07, 3.47, 7.99], [-12.3, -5.22, 8.45], [-2.14, 4.82, 8.3], [-2.57, 0.99, 9.0], [-10.54, -0.98, 9.09], [-3.56, 2.27, 8.87], [-13.48, -2.53, 9.66], [-3.77, 2.71, 10.43], [-13.46, -2.14, 11.19], [-0.72, 0.84, 11.1], [-12.47, -0.87, 11.48], [-12.01, -4.6, 11.63], [-2.69, 5.14, 11.83], [-13.04, -3.45, 12.05], [-11.03, -0.51, 12.05], [-3.77, 1.92, 12.88], [-11.08, -0.19, 13.62], [-3.74, 2.18, 14.48], [-12.95, -1.73, 14.62], [-2.78, 3.44, 14.8], [-12.01, -0.44, 14.91], [-12.53, -4.32, 15.03], [-3.2, 0.85, 15.2], [-13.49, -3.06, 15.35], [-11.08, -0.68, 16.2], [-13.51, -2.8, 16.94], [-11.05, -0.42, 17.8], [-3.2, 2.51, 17.95], [-0.35, 0.84, 18.12], [-2.26, 3.8, 18.23], [-12.53, -0.09, 18.35], [-10.51, -1.76, 18.52], [-3.74, 1.18, 18.67], [-1.33, 3.55, 19.52], [-3.77, 1.44, 20.26], [-13.49, -2.94, 21.11], [-10.42, -0.02, 21.62], [-12.53, -1.65, 21.37], [-11.93, -5.54, 21.62], [-2.83, 4.21, 21.56], [-12.9, -4.27, 21.81], [-11.08, -1.42, 22.07], [-3.54, 1.28, 22.87], [-11.31, -1.39, 23.7], [-3.72, 1.33, 24.48], [-13.61, -2.63, 23.77], [-2.77, 2.43, 25.21], [-12.64, -1.59, 24.62], [-12.56, -5.08, 24.77], [-13.2, -0.15, 25.07], [-1.3, 3.06, 24.96], [-12.67, -2.66, 25.89], [-8.64, -1.36, 7.19], [-10.82, 0.56, 9.16], [-10.38, -3.37, 7.99], [-9.86, 1.62, 8.45], [-9.45, -2.02, 8.3], [-12.32, 0.99, 9.0], [-5.67, -0.98, 9.09], [-10.88, -4.57, 8.87], [-8.6, -2.53, 9.66], [-11.08, -4.13, 10.43], [-8.59, -2.14, 11.19], [-10.47, 0.84, 11.1], [-7.6, -0.87, 11.48], [-9.58, 2.24, 11.63], [-10.01, -1.7, 11.83], [-8.17, -3.45, 12.05], [-6.15, -0.51, 12.05], [-11.08, -4.92, 12.88], [-6.2, -0.19, 13.62], [-11.05, -4.66, 14.48], [-8.07, -1.73, 14.62], [-10.09, -3.4, 14.8], [-7.14, -0.44, 14.91], [-10.09, 2.52, 15.03], [-12.95, 0.85, 15.2], [-8.62, -3.06, 15.35], [-6.2, -0.68, 16.2], [-8.64, -2.8, 16.94], [-6.18, -0.42, 17.8], [-10.51, -4.33, 17.95], [-10.09, 0.84, 18.12], [-9.57, -3.04, 18.23], [-7.66, -0.09, 18.35], [-5.64, -1.76, 18.52], [-11.05, -5.66, 18.67], [-8.64, -3.29, 19.52], [-11.08, -5.4, 20.26], [-8.61, -2.94, 21.11], [-5.54, -0.02, 21.63], [-7.65, -1.65, 21.37], [-9.49, 1.3, 21.62], [-10.14, -2.63, 21.56], [-8.02, -4.27, 21.81], [-6.2, -1.42, 22.06], [-10.87, -5.58, 22.86], [-6.42, -1.4, 23.7], [-11.04, -5.51, 24.47], [-8.73, -2.62, 23.76], [-10.07, -4.4, 25.17], [-7.75, -1.6, 24.61], [-10.13, 1.73, 24.75], [-8.31, -0.16, 25.06], [-8.6, -3.79, 24.92], [-7.77, -2.69, 25.87], [-8.9, -3.45, 45.81], [-6.25, 2.4, 46.57], [-7.27, 3.1, 44.26], [-9.75, 2.29, 44.12], [-6.08, -0.3, 41.95], [-6.12, 2.3, 42.0], [-7.29, 3.11, 39.79], [-9.75, 2.29, 39.79], [-8.51, -3.73, 37.61], [-6.1, 2.29, 37.6], [-7.29, 3.11, 35.42], [-9.75, 2.29, 35.42], [-8.52, -3.71, 33.26], [-6.11, 2.3, 33.2], [-7.26, 3.09, 30.94], [-9.76, 2.3, 31.09], [-8.89, -3.45, 29.38], [-6.23, 2.36, 28.64], [-6.46, -0.03, 45.81], [-3.81, 5.82, 46.57], [-2.39, -0.32, 44.26], [-4.87, -1.13, 44.12], [-3.64, 3.12, 41.95], [-3.68, 5.72, 42.0], [-2.41, -0.31, 39.79], [-4.88, -1.13, 39.79], [-6.07, -0.31, 37.61], [-3.66, 5.71, 37.6], [-2.41, -0.31, 35.42], [-4.88, -1.13, 35.42], [-6.07, -0.3, 33.25], [-3.69, 5.73, 33.19], [-2.37, -0.32, 30.9], [-4.86, -1.14, 31.08], [-6.46, -0.07, 29.4], [-3.78, 5.82, 28.59], [-4.02, 3.39, 45.81], [-11.13, -4.44, 46.57], [-12.14, -3.74, 44.26], [-2.44, 2.29, 44.12], [-13.39, -0.3, 41.95], [-10.99, -4.54, 42.0], [-12.16, -3.73, 39.79], [-2.44, 2.29, 39.79], [-3.63, 3.11, 37.61], [-10.97, -4.55, 37.6], [-12.16, -3.73, 35.42], [-2.44, 2.29, 35.42], [-3.64, 3.12, 33.25], [-10.99, -4.54, 33.2], [-12.13, -3.76, 30.93], [-2.44, 2.29, 31.07], [-4.0, 3.39, 29.35], [-11.1, -4.47, 28.62], [-13.77, -0.03, 45.81], [-8.69, -1.02, 46.57], [-9.7, -0.32, 44.26], [-12.19, -1.13, 44.12], [-8.52, -3.72, 41.95], [-8.55, -1.12, 42.0], [-9.72, -0.31, 39.79], [-12.19, -1.13, 39.79], [-13.38, -0.31, 37.61], [-8.53, -1.13, 37.6], [-9.72, -0.31, 35.42], [-12.19, -1.13, 35.42], [-13.4, -0.3, 33.26], [-8.55, -1.11, 33.21], [-9.7, -0.31, 30.96], [-12.18, -1.15, 31.1], [-13.73, -0.06, 29.38], [-8.71, -1.01, 28.66]], "largest_force_eV_per_A": 0.026}, "notes_on_the_results": {"warnings": ["The slab of SiO₂ carries a field, by which its levels are put 0.15 eV higher at the interface than in its middle. The values are less sure for that.", "Alone, the slab of SiO₂ has states deep in its gap, as a face that isn't fully reconstructed does. Its bare levels, the dipole and the work may therefore be far from a real surface's, and so may the line-up where the crystals hardly bond.", "The joined cell has rearranged, moving an atom of O in SiO₂ by 1.9 Å, and another search could end elsewhere.", "Alone, the slab of SiO₂ has rearranged, moving an atom of O by 1.9 Å, much as in the joined cell. Its bare levels are that slab's, and the work is measured against it.", "The two joined cells are within 0.1 J/m² of each other, so either may form. The standard errors allow half of the differences between their values.", "The comparison with measurements had each search's own bare slabs and joined cell, so it doesn't test a work that is found this way."]}, "run_times": ["structure search with the learned potential PET-MAD and D3 (234 atoms): 862 s on 16 vCPUs (AMD EPYC).", "r²SCAN+rVV10 potentials and edges of a bulk crystal in our DFT code, 2 runs (2 to 9 atoms): 4 to 8 s each on 16 vCPUs (AMD EPYC).", "HSE06 band edges of a bulk crystal in our DFT code, 2 runs (2 to 9 atoms): 16 to 26 s each on 16 vCPUs (AMD EPYC, Intel Xeon).", "r²SCAN+rVV10 relaxation of a slab in our DFT code, 3 runs (72 to 234 atoms): 49 to 1,007 s each on 16 vCPUs (AMD EPYC, Intel Xeon).", "r²SCAN+rVV10 single point of a slab in our DFT code, 3 runs (72 to 234 atoms): 78 to 406 s each on 16 vCPUs (AMD EPYC, Intel Xeon).", "r²SCAN+rVV10 single point of the table's slab in our DFT code (162 atoms): 93 s on 16 vCPUs (AMD EPYC).", "r²SCAN+rVV10 single point of a slab in our DFT code, 2 runs (162 to 234 atoms): 56 to 494 s each on 16 vCPUs (AMD EPYC, Intel Xeon).", "r²SCAN+rVV10 single point of a slab in our DFT code (72 atoms): 230 s on 8 vCPUs (Intel Xeon).", "potentials and band edges of a bulk crystal in our DFT code, in r²SCAN+rVV10, 2 runs (2 to 9 atoms): 6 s each on 16 vCPUs (AMD EPYC, Intel Xeon).", "search of a film's placings with the learned potential PET-MAD and D3 (234 atoms): 261 s on 16 vCPUs (AMD EPYC).", "r²SCAN+rVV10 relaxation of a slab in our DFT code (234 atoms): 440 s on 32 vCPUs (Intel Xeon).", "r²SCAN+rVV10 single point of a slab in our DFT code (234 atoms): 219 s on 32 vCPUs (Intel Xeon).", "HSE06 band edges of SiO₂, at listed points and over the zone, in our DFT code (9 atoms): 8 s on 16 vCPUs (AMD EPYC).", "HSE06 band edges of ZnTe, at listed points and over the zone, in our DFT code (2 atoms): 11 s on 16 vCPUs (Intel Xeon)."]}